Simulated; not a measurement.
{"material": "amorphous Si₁₉As₇Se₄₈.₁Te₂₅.₉", "family": "chalcogenide glasses", "design": {"Ge": 0, "As": 7, "Sb": 0, "Si": 19, "Ga": 0, "chalcogens": {"Se": 65, "Te": 35}}, "nominal_atomic_percent": {"Si": 19, "As": 7, "Se": 48.1, "Te": 25.9}, "method": "One small cell of this glass, which a learned potential quenched from the melt. r²SCAN-D3 in the DFT code relaxed the atoms without spin, in a cell whose volume the potential had set, and HSE06 was run on the result. A gap lies between a cell's highest filled and lowest empty levels at Γ. The gap without tail states leaves about four orbitals per hundred atoms out of each band. The formation energy is from the elements' crystals, with no correction. The quench is many orders of magnitude faster than any real melt's, and the glass has no hydrogen or pores, so a deposited film may be denser or lighter. This composition may crystallise or unmix when it is really melted. In tests r²SCAN-D3 lowered the potential's resting cells by 20 to 75 meV/atom, so the potential's structures are approximate.", "check_against_measurements": "None of these values has been checked against measurements.", "atoms_in_the_cell": {"As": 6, "Se": 39, "Si": 15, "Te": 21}, "shows_crystalline_order": false, "formation_energy_ev_per_atom": -0.182, "r2scan_gap_ev": 0.856, "r2scan_gap_without_tail_states_ev": 1.581, "hse06_gap_ev": 1.331, "hse06_gap_without_tail_states_ev": 2.045, "relaxation": {"converged": true, "steps": 17, "energy_change_ev": -2.17, "largest_force_left_ev_per_angstrom": 0.031}, "structure_from_the_learned_potential": {"cubic_cell_side_angstrom": 13.989, "positions_angstrom": {"As": [[0.553, 2.419, 9.329], [6.17, 5.56, 12.835], [12.03, 1.627, 2.745], [2.509, 13.291, 4.35], [0.15, 4.422, 2.851], [13.544, 13.646, 0.06]], "Se": [[4.496, 9.859, 11.669], [8.712, 1.579, 9.64], [11.69, 6.262, 0.334], [12.415, 11.129, 5.565], [5.518, 6.366, 10.669], [1.424, 1.434, 11.385], [12.763, 11.52, 11.35], [4.765, 9.319, 4.463], [13.613, 9.585, 0.342], [13.502, 1.719, 12.723], [10.28, 0.117, 6.543], [9.585, 11.703, 9.381], [2.096, 11.755, 9.675], [10.868, 5.091, 3.777], [9.541, 13.311, 12.529], [13.112, 7.883, 11.06], [2.385, 7.928, 9.626], [5.849, 1.452, 7.246], [11.365, 8.873, 2.997], [12.709, 0.85, 9.23], [2.789, 7.051, 13.337], [6.301, 13.127, 10.382], [11.159, 13.367, 3.009], [4.898, 2.599, 10.407], [11.08, 2.31, 0.6], [11.209, 3.642, 7.305], [7.504, 7.448, 13.527], [1.722, 9.542, 6.256], [10.073, 9.57, 12.606], [12.058, 7.132, 6.377], [13.584, 0.799, 5.62], [0.325, 4.317, 5.271], [3.881, 12.718, 6.235], [2.197, 1.24, 7.978], [0.219, 0.806, 2.068], [7.994, 4.222, 11.973], [5.094, 9.949, 8.052], [8.555, 7.738, 4.934], [7.371, 10.321, 1.913]], "Si": [[3.433, 9.959, 9.642], [12.342, 9.539, 12.431], [6.451, 1.218, 9.443], [10.767, 7.255, 4.507], [12.81, 7.82, 1.562], [8.56, 13.439, 10.464], [12.168, 4.951, 5.669], [4.091, 2.501, 8.275], [12.021, 1.481, 7.154], [10.488, 11.525, 11.471], [3.813, 7.7, 11.39], [6.052, 10.997, 3.638], [11.908, 13.281, 5.166], [3.808, 10.451, 6.228], [13.005, 6.087, 12.448]], "Te": [[2.516, 11.056, 1.378], [0.388, 11.351, 7.48], [1.336, 5.041, 12.667], [8.958, 3.421, 1.6], [9.548, 5.806, 10.726], [7.088, 0.599, 4.044], [5.969, 5.546, 6.442], [8.811, 9.617, 6.609], [6.335, 7.903, 1.755], [7.715, 13.675, 1.523], [3.511, 4.746, 7.27], [0.893, 6.938, 2.681], [11.784, 4.29, 11.155], [3.181, 1.836, 4.631], [4.517, 5.32, 2.417], [1.992, 12.867, 13.392], [7.64, 12.013, 5.319], [4.464, 12.772, 2.515], [2.543, 3.116, 2.251], [6.401, 4.198, 4.06], [7.05, 2.015, 0.187]]}}, "structure_relaxed_by_dft": {"cubic_cell_side_angstrom": 13.989, "positions_angstrom": {"As": [[0.569, 2.296, 9.397], [6.158, 5.493, 12.588], [11.716, 1.454, 2.854], [2.733, 13.374, 4.091], [0.231, 4.597, 2.903], [13.648, 13.882, 0.109]], "Se": [[4.451, 9.876, 11.652], [8.825, 1.652, 9.49], [11.698, 6.263, 0.638], [12.191, 11.082, 5.823], [4.823, 6.204, 10.692], [1.7, 1.364, 11.273], [12.974, 11.242, 11.359], [4.524, 9.285, 4.467], [13.291, 9.752, 0.61], [0.259, 2.018, 13.002], [10.162, 0.313, 6.446], [9.97, 11.856, 9.194], [2.233, 12.035, 9.611], [10.88, 4.887, 3.961], [9.924, 13.445, 12.283], [13.036, 7.626, 11.362], [2.104, 8.178, 9.64], [5.886, 1.58, 7.215], [11.084, 8.697, 3.144], [12.836, 0.596, 9.153], [2.461, 7.466, 13.476], [6.567, 13.091, 10.221], [11.0, 13.149, 3.021], [5.08, 2.537, 10.453], [11.187, 2.25, 0.621], [11.692, 3.604, 7.596], [7.47, 7.391, 13.256], [1.521, 9.703, 6.293], [10.037, 9.67, 12.485], [12.091, 7.015, 6.468], [13.473, 0.695, 5.504], [0.375, 4.118, 5.25], [3.927, 12.757, 6.097], [2.328, 1.224, 8.068], [0.016, 0.89, 2.245], [7.783, 4.617, 10.967], [4.956, 9.978, 8.016], [8.451, 7.375, 5.157], [7.383, 9.712, 2.22]], "Si": [[3.324, 10.14, 9.651], [12.31, 9.426, 12.572], [6.589, 1.215, 9.362], [10.666, 7.066, 4.682], [12.761, 7.884, 1.825], [8.815, 13.5, 10.287], [12.278, 4.842, 5.776], [4.155, 2.596, 8.328], [12.036, 1.373, 7.136], [10.72, 11.525, 11.33], [3.444, 7.838, 11.429], [6.009, 10.805, 3.67], [11.752, 13.145, 5.188], [3.633, 10.503, 6.243], [13.006, 5.853, 12.806]], "Te": [[2.485, 10.889, 1.709], [0.259, 11.519, 7.621], [1.446, 5.12, 13.184], [9.014, 3.493, 1.015], [9.874, 6.031, 10.926], [6.898, 0.46, 3.473], [5.915, 5.796, 6.619], [8.454, 9.426, 6.635], [5.67, 8.28, 0.906], [7.911, 13.614, 1.071], [3.484, 4.8, 7.344], [0.886, 7.139, 2.992], [11.747, 4.04, 11.593], [3.299, 1.968, 4.593], [4.624, 5.621, 2.371], [1.947, 12.572, 13.603], [7.929, 11.719, 5.028], [4.713, 12.711, 2.375], [2.611, 3.328, 2.318], [6.326, 4.543, 4.181], [7.336, 1.859, 13.589]]}}, "run_times": ["a learned potential's quench at 0.5 K/ps in LAMMPS, 4 melts to a run, 4 runs (399 to 401 atoms): 5,422 to 7,036 s each on 4 vCPUs (AMD EPYC).", "a learned potential's quench of 6 small cells in LAMMPS (81 atoms): 234 s on 4 vCPUs (AMD EPYC).", "r²SCAN-D3 relaxation, 6 runs (80 to 82 atoms): 230 to 801 s each on 16 vCPUs (AMD EPYC).", "r²SCAN-D3 single point, 6 runs (80 to 82 atoms): 12 to 19 s each on 16 vCPUs (AMD EPYC).", "HSE06 single point, 6 runs (80 to 82 atoms): 39 to 48 s each on 16 vCPUs (AMD EPYC)."]}